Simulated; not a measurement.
{"material": "Fm-3m ZrO₂(110) on Fm-3m K₂O(110)", "family": "junctions of semiconductors and insulators", "design": {"substrate": "K2O", "film": "ZrO2 Fm-3m", "fit": 1}, "method": "One abrupt interface between two stoichiometric slabs in vacuum, at 0 K, with the film strained to the substrate. Indices are on the axes of each space group's standard setting. Each crystal was relaxed beforehand in r²SCAN+rVV10 in VASP. The learned potential PET-MAD ranked its faces and endings, and with D3 chose the arrangement, and but for magnetic metals and some other magnets set the film's thinning and inner displacements and each slab's far face, which DFT holds as they are. r²SCAN+rVV10 in our DFT code (PAW, 480 eV, dipole correction) relaxed up to 6 Å on each side of the interface, and the same atoms of each slab alone, for up to three pairs of endings. The values are those of the pair with the highest work of separation less the cost of its two cuts, which is the potential's less what the bare slabs gain in DFT. Band edges are those of the unstrained bulk crystals in HSE06, plus any spin–orbit shift from r²SCAN in VASP, lined up by the atoms' potentials in each slab's middle, and followed to the interface along any field there.", "check_against_measurements": {"summary": "The valence offsets were compared with published measurements on 103 pairs, whatever face was measured, and the conduction offsets on 40, many of them derived from measured gaps. They were 0.91 and 0.93 eV off (root mean square). Half of the valence offsets were within 0.38 eV, but 19 missed by over 1 eV, and the worst by 3.9 eV. Sorted afterwards, those with a face that is said to be made neutral by a partly filled plane, or with a warning of a field, did no better than predicting no change, and those with a gap of over 6 eV were about 1.2 eV off. The work and the dipole are unchecked. About a fifth of the library was added after this comparison: most of its magnets, ordered alloys and semimetals, every crystal of over 24 atoms, and those with Pr, Nd or a noble gas.", "properties": {"valence offset": {"bar": "missed, with a mean error in a change of 0.92 eV, against a bar of 0.35 and 1.76 for predicting no change", "least_change_taken_as_resolved": "0.95 eV"}, "conduction offset": {"bar": "missed, with a mean error in a change of 0.70 eV, against a bar of 0.35 and 1.42 for predicting no change", "least_change_taken_as_resolved": "0.95 eV"}}}, "known_limit": "Our DFT code often warns that a k-mesh, which is shifted off Γ, lacks the crystal's symmetry. For 107 bulk crystals with that warning, the HSE06 gaps were within 0.1 eV of VASP's. Its effect on the slabs is untested.", "warnings": ["Nothing tests how far the two crystals would react in time, or whether this interface could be grown. Other faces, endings or oxygen contents can give very different values."], "caution": "Some of these results are doubtful; see the notes after them.", "substrate": {"formula": "K2O", "space_group": "Fm-3m", "lattice_lengths_A": [6.331, 6.331, 6.331], "face": "(110)", "cells_in_the_ending": 1, "outer_planes_before_relaxing": "K₂O, K₂O at 2.2 Å", "on_the_relaxed_bare_face": "each element's outermost atom lies at a depth of 0.0 Å for K and 0.3 Å for O", "hse06_gap_eV": 3.22, "r2scan_rvv10_gap_without_spin_orbit_coupling_eV": 2.21, "spin_orbit_coupling_included": false, "bare_ionisation_energy_eV": 3.22, "bare_electron_affinity_eV": 0.0}, "film": {"formula": "ZrO2", "space_group": "Fm-3m", "lattice_lengths_A": [5.081, 5.081, 5.081], "face": "(110)", "cells_in_the_ending": 1, "outer_planes_before_relaxing": "ZrO₂, ZrO₂ at 1.8 Å", "on_the_relaxed_bare_face": "each element's outermost atom lies at a depth of 0.0 Å for O and 0.3 Å for Zr", "note": "The lattice lengths are the unstrained crystal's, and the bare levels the strained film's.", "hse06_gap_eV": 5.0, "r2scan_rvv10_gap_without_spin_orbit_coupling_eV": 3.89, "spin_orbit_coupling_included": true, "bare_ionisation_energy_eV": 6.65, "bare_electron_affinity_eV": 1.65}, "fit": "3 cells of ZrO₂(110) on 2 of K₂O(110), with [1-1-2] along [001], in 56.7 Å² and 153 atoms; the film is strained by +1.8% and +1.8% in the plane and −1.2% along its normal", "values": {"valence_offset_eV": -1.05, "conduction_offset_eV": 0.73, "work_of_separation_J_per_m2": 2.17, "shortest_distance_across_A": 1.96, "interface_dipole_eV": 2.38, "alignment": "straddling (type I), with the lower conduction edge in K₂O and the higher valence edge in K₂O"}, "standard_errors": {}, "definitions": {"valence_offset_eV": "The film's valence edge less the substrate's.", "conduction_offset_eV": "The film's conduction edge less the substrate's.", "work_of_separation_J_per_m2": "The energy to part the interface into two relaxed slabs, with the film still strained.", "shortest_distance_across_A": "The shortest distance between an atom of the substrate and one of the film.", "interface_dipole_eV": "How far joining raises the film's levels against the substrate's, from where a common vacuum level puts them."}, "search": ["the learned potential PET-MAD, with D3's dispersion, relaxed 32 placings, and has a work of separation of 2.27 J/m² for this one", "K₂O ends, before relaxing and in one cell of its face, in K₂O, K₂O at 2.2 Å", "ZrO₂ ends, before relaxing and in one cell of its face, in ZrO₂, ZrO₂ at 1.8 Å"], "other_endings": [], "bonding": "shortest distance across 1.96 Å (Zr–O, the film's atom first); contacts within 1.17 times their covalent radii and 0.7 Å of both atoms' shortest: Zr–O 3.5 per nm² at 1.96–1.98 Å, O–K 17.6 per nm² at 2.43–3.03 Å", "structure": {"cell_A": [[0.0, 6.331, 0.0], [-8.954, 0.0, 0.0], [0.0, 0.0, 51.84]], "symbols": "K K O K K O K K O K K O K K O K K O K K O K K O K K O K K O K K O K K O K K O K K O K K O K K O K K O K K O Zr O O Zr O O Zr O O Zr O O Zr O O Zr O O Zr O O Zr O O Zr O O Zr O O Zr O O Zr O O Zr O O Zr O O Zr O O Zr O O Zr O O Zr O O Zr O O Zr O O Zr O O Zr O O Zr O O Zr O O Zr O O Zr O O Zr O O Zr O O Zr O O Zr O O Zr O O Zr O O Zr O O", "substrate_atoms": 54, "positions_from_the_learned_potential_A": [[-2.24, 1.49, 6.59], [-2.23, 4.84, 6.58], [-4.48, 6.33, 6.86], [-4.48, 4.73, 8.91], [-4.48, 1.6, 8.91], [-2.24, 3.17, 8.78], [-2.24, 1.58, 11.12], [-2.24, 4.75, 11.12], [-4.48, 0.0, 11.12], [-4.48, 4.75, 13.36], [-4.48, 1.58, 13.36], [-2.24, 3.17, 13.36], [-2.24, 1.58, 15.6], [-2.24, 4.75, 15.6], [-4.48, 0.0, 15.6], [-4.48, 4.75, 17.84], [-4.48, 1.58, 17.84], [-2.24, 3.17, 17.84], [-1.86, 1.77, 20.21], [-2.33, 4.99, 19.96], [-4.56, 0.14, 20.11], [-4.53, 5.21, 22.54], [-4.45, 2.19, 21.68], [-2.31, 3.54, 22.05], [-2.8, 3.45, 24.47], [-1.17, 6.19, 25.43], [-4.11, 5.42, 25.4], [-6.71, 1.49, 6.59], [-6.71, 4.84, 6.58], [-0.0, 6.33, 6.86], [-8.95, 4.73, 8.91], [-0.0, 1.6, 8.91], [-6.72, 3.17, 8.78], [-6.72, 1.58, 11.12], [-6.72, 4.75, 11.12], [0.0, 0.0, 11.12], [0.0, 4.75, 13.36], [0.0, 1.58, 13.36], [-6.72, 3.17, 13.36], [-6.72, 1.58, 15.6], [-6.72, 4.75, 15.6], [0.0, 0.0, 15.6], [0.0, 4.75, 17.84], [0.0, 1.58, 17.84], [-6.72, 3.17, 17.84], [-6.98, 1.67, 20.2], [-6.65, 4.85, 20.06], [-8.92, 6.29, 20.01], [-0.03, 4.84, 22.19], [-8.48, 2.09, 23.63], [-6.59, 3.44, 22.39], [-4.99, 1.48, 25.08], [-6.89, 4.43, 24.99], [-7.4, 0.65, 25.45], [-1.42, 2.81, 44.93], [-2.14, 4.95, 45.22], [-0.56, 0.85, 45.26], [-1.38, 6.02, 43.68], [-8.18, 5.9, 43.44], [-0.69, 3.83, 43.39], [-1.16, 3.17, 41.43], [-1.74, 5.51, 41.62], [-0.23, 1.32, 41.47], [-1.18, 6.31, 39.77], [-7.9, 6.3, 39.77], [-0.43, 4.2, 39.77], [-1.18, 3.14, 38.0], [-1.93, 5.24, 38.0], [-0.43, 1.03, 38.0], [-1.18, 6.31, 36.22], [-7.9, 6.3, 36.22], [-0.43, 4.2, 36.22], [-1.18, 3.14, 34.45], [-1.93, 5.24, 34.45], [-0.43, 1.03, 34.45], [-1.18, 6.31, 32.67], [-7.9, 6.3, 32.67], [-0.43, 4.2, 32.67], [-1.17, 3.16, 30.91], [-1.75, 5.36, 30.81], [-0.37, 1.21, 30.87], [-1.29, 0.15, 29.08], [-8.07, 6.09, 29.22], [-0.23, 3.77, 29.0], [-1.33, 3.17, 27.4], [-2.0, 5.22, 27.55], [-0.37, 1.24, 27.47], [-4.4, 4.92, 44.93], [-5.13, 0.73, 45.22], [-3.54, 2.96, 45.26], [-4.37, 1.79, 43.68], [-2.21, 1.68, 43.44], [-3.67, 5.95, 43.39], [-4.15, 5.28, 41.43], [-4.72, 1.29, 41.62], [-3.21, 3.43, 41.47], [-4.17, 2.09, 39.77], [-1.93, 2.08, 39.77], [-3.42, 6.31, 39.77], [-4.17, 5.25, 38.0], [-4.92, 1.02, 38.0], [-3.42, 3.15, 38.0], [-4.17, 2.09, 36.22], [-1.93, 2.08, 36.22], [-3.42, 6.31, 36.22], [-4.17, 5.25, 34.45], [-4.92, 1.02, 34.45], [-3.42, 3.15, 34.45], [-4.17, 2.09, 32.67], [-1.93, 2.08, 32.67], [-3.42, 6.31, 32.67], [-4.09, 5.17, 30.92], [-4.96, 1.33, 30.81], [-3.24, 3.35, 31.09], [-4.33, 1.95, 28.91], [-2.2, 2.03, 29.17], [-3.56, 6.23, 29.17], [-4.17, 5.13, 27.37], [-5.1, 0.81, 27.41], [-3.46, 3.06, 27.09], [-7.39, 0.7, 44.93], [-8.11, 2.84, 45.22], [-6.53, 5.07, 45.26], [-7.35, 3.91, 43.68], [-5.19, 3.79, 43.44], [-6.66, 1.72, 43.39], [-7.13, 1.06, 41.43], [-7.71, 3.4, 41.62], [-6.2, 5.54, 41.47], [-7.15, 4.2, 39.77], [-4.92, 4.19, 39.77], [-6.4, 2.09, 39.77], [-7.15, 1.03, 38.0], [-7.9, 3.13, 38.0], [-6.4, 5.26, 38.0], [-7.15, 4.2, 36.22], [-4.92, 4.19, 36.22], [-6.4, 2.09, 36.22], [-7.15, 1.03, 34.45], [-7.9, 3.13, 34.45], [-6.4, 5.26, 34.45], [-7.15, 4.2, 32.67], [-4.92, 4.19, 32.67], [-6.4, 2.09, 32.67], [-7.16, 1.08, 30.91], [-7.77, 3.21, 30.99], [-6.27, 5.38, 30.86], [-7.08, 4.2, 29.26], [-4.89, 3.98, 29.18], [-6.73, 2.08, 28.9], [-7.24, 0.61, 27.41], [-0.58, 3.54, 25.62], [-6.51, 4.95, 27.4]], "relaxed_positions_A": [[-2.24, 1.49, 6.59], [-2.23, 4.84, 6.58], [-4.48, 6.33, 6.86], [-4.48, 4.73, 8.91], [-4.48, 1.6, 8.91], [-2.24, 3.17, 8.78], [-2.24, 1.58, 11.12], [-2.24, 4.75, 11.12], [-4.48, 0.0, 11.12], [-4.48, 4.75, 13.36], [-4.48, 1.58, 13.36], [-2.24, 3.17, 13.36], [-2.24, 1.58, 15.6], [-2.24, 4.75, 15.6], [-4.48, 0.0, 15.6], [-4.48, 4.75, 17.84], [-4.48, 1.58, 17.84], [-2.24, 3.17, 17.84], [-1.94, 1.71, 20.18], [-2.32, 4.94, 19.96], [-4.55, 0.13, 20.14], [-4.53, 5.16, 22.52], [-4.48, 2.14, 21.74], [-2.29, 3.47, 22.07], [-2.8, 3.44, 24.49], [-1.15, 6.18, 25.45], [-4.08, 5.41, 25.43], [-6.71, 1.49, 6.59], [-6.71, 4.84, 6.58], [-0.0, 6.33, 6.86], [-8.95, 4.73, 8.91], [-0.0, 1.6, 8.91], [-6.72, 3.17, 8.78], [-6.72, 1.58, 11.12], [-6.72, 4.75, 11.12], [0.0, 0.0, 11.12], [0.0, 4.75, 13.36], [0.0, 1.58, 13.36], [-6.72, 3.17, 13.36], [-6.72, 1.58, 15.6], [-6.72, 4.75, 15.6], [0.0, 0.0, 15.6], [0.0, 4.75, 17.84], [0.0, 1.58, 17.84], [-6.72, 3.17, 17.84], [-6.98, 1.67, 20.19], [-6.66, 4.84, 20.06], [-8.92, 6.29, 20.01], [-0.05, 4.84, 22.17], [-8.5, 2.09, 23.61], [-6.61, 3.45, 22.42], [-5.0, 1.45, 25.06], [-6.91, 4.4, 25.0], [-7.4, 0.66, 25.47], [-1.4, 2.82, 44.94], [-2.13, 4.96, 45.23], [-0.55, 0.86, 45.27], [-1.37, 6.03, 43.69], [-8.17, 5.91, 43.45], [-0.68, 3.85, 43.4], [-1.15, 3.18, 41.44], [-1.72, 5.52, 41.63], [-0.21, 1.33, 41.48], [-1.17, 6.32, 39.79], [-7.89, 6.31, 39.79], [-0.42, 4.21, 39.79], [-1.17, 3.15, 38.01], [-1.92, 5.25, 38.01], [-0.42, 1.05, 38.01], [-1.17, 6.32, 36.24], [-7.89, 6.31, 36.24], [-0.42, 4.21, 36.24], [-1.17, 3.15, 34.46], [-1.92, 5.25, 34.46], [-0.42, 1.05, 34.46], [-1.17, 6.32, 32.69], [-7.89, 6.31, 32.68], [-0.42, 4.21, 32.68], [-1.16, 3.18, 30.92], [-1.74, 5.37, 30.82], [-0.35, 1.23, 30.88], [-1.28, 0.17, 29.1], [-8.05, 6.1, 29.24], [-0.21, 3.78, 29.01], [-1.33, 3.18, 27.42], [-1.99, 5.22, 27.57], [-0.37, 1.24, 27.49], [-4.39, 4.93, 44.94], [-5.11, 0.74, 45.23], [-3.53, 2.97, 45.27], [-4.36, 1.81, 43.69], [-2.2, 1.69, 43.45], [-3.66, 5.96, 43.4], [-4.13, 5.29, 41.44], [-4.71, 1.3, 41.63], [-3.2, 3.44, 41.48], [-4.15, 2.1, 39.79], [-1.92, 2.09, 39.79], [-3.4, 6.32, 39.79], [-4.15, 5.26, 38.01], [-4.9, 1.03, 38.01], [-3.4, 3.16, 38.01], [-4.15, 2.1, 36.24], [-1.92, 2.09, 36.24], [-3.4, 6.32, 36.24], [-4.15, 5.26, 34.46], [-4.9, 1.03, 34.46], [-3.4, 3.16, 34.46], [-4.15, 2.1, 32.69], [-1.92, 2.09, 32.68], [-3.4, 6.32, 32.68], [-4.07, 5.19, 30.93], [-4.94, 1.34, 30.82], [-3.22, 3.37, 31.1], [-4.32, 1.97, 28.9], [-2.19, 2.05, 29.2], [-3.55, 6.26, 29.17], [-4.15, 5.14, 27.39], [-5.09, 0.82, 27.4], [-3.46, 3.05, 27.11], [-7.37, 0.71, 44.94], [-8.1, 2.85, 45.23], [-6.52, 5.08, 45.27], [-7.34, 3.92, 43.69], [-5.18, 3.8, 43.45], [-6.65, 1.74, 43.4], [-7.12, 1.07, 41.44], [-7.69, 3.41, 41.63], [-6.18, 5.56, 41.48], [-7.14, 4.21, 39.79], [-4.9, 4.2, 39.79], [-6.39, 2.1, 39.79], [-7.14, 1.04, 38.01], [-7.89, 3.14, 38.01], [-6.39, 5.27, 38.01], [-7.14, 4.21, 36.24], [-4.9, 4.2, 36.24], [-6.39, 2.1, 36.24], [-7.14, 1.04, 34.46], [-7.89, 3.14, 34.46], [-6.39, 5.27, 34.46], [-7.14, 4.21, 32.69], [-4.9, 4.2, 32.68], [-6.39, 2.1, 32.68], [-7.15, 1.09, 30.91], [-7.75, 3.23, 31.0], [-6.25, 5.4, 30.88], [-7.06, 4.21, 29.28], [-4.87, 4.0, 29.2], [-6.71, 2.09, 28.91], [-7.23, 0.61, 27.43], [-0.58, 3.53, 25.64], [-6.5, 4.95, 27.41]], "largest_force_eV_per_A": 0.072}, "notes_on_the_results": {"warnings": ["The joined cell has rearranged, moving an atom of K in K₂O by 2.0 Å and an atom of O in ZrO₂ by 2.4 Å, and another search could end elsewhere.", "The crystals have begun to react or mix, and the values include that. These atoms have lost at least half of their shortest bonds to their own crystal, and are bonded to the other: 1 O of ZrO₂ (from Zr to K)."]}, "run_times": ["structure search with the learned potential PET-MAD and D3 (153 atoms): 505 s on 16 vCPUs (AMD EPYC).", "r²SCAN+rVV10 potentials and edges of a bulk crystal in our DFT code, 2 runs (3 atoms): 3 to 8 s each on 16 vCPUs (AMD EPYC).", "HSE06 band edges of a bulk crystal in our DFT code, 2 runs (3 atoms): 5 to 7 s each on 16 vCPUs (AMD EPYC, Intel Xeon).", "r²SCAN+rVV10 relaxation of a slab in our DFT code, 3 runs (54 to 153 atoms): 39 to 313 s each on 16 vCPUs (AMD EPYC).", "r²SCAN+rVV10 single point of a slab in our DFT code, 3 runs (54 to 153 atoms): 43 to 715 s each on 16 vCPUs (Intel Xeon)."]}